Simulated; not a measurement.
{"property": "how strain changes a point defect's energies", "host": "quartz-type GeO2", "formula": "GeO2", "defect": "Hf on a site of Ge", "symbol": "Hf_Ge", "method": "Plane-wave PAW DFT, in a supercell of 126 sites with one k-point away from Γ, Gaussian smearing of 0.01 eV and no symmetry, at 0 K and without vibrations, dispersion or spin–orbit coupling. Each charge starts from its own lowest site, structure and spin, which a search of many sites, rebonded shapes and random moves had found in r²SCAN and HSE06, without strain and with an older build. HSE06 relaxed the atoms to 0.005 eV/Å without strain, and to 0.01 at each strain of the series. DD-r²SCAN, r²SCAN and HSEsol each moved the atoms again, without strain. Each method has its own lattice and elastic constants, and its cutoff's middle is 510 eV in HSE06, 570 eV in DD-r²SCAN, 570 eV in r²SCAN and 570 eV in HSEsol. DD-r²SCAN is a dielectric-dependent global hybrid on r²SCAN, whose 33.9% of exact exchange is the inverse of r²SCAN's optical permittivity. Each relaxed cell was searched for lower electronic states, with an open shell's net spin held. A strained one starts from the unstrained structure and magnetic order, so another form may come lower under strain. Dipoles come from the stress less the perfect supercell's, averaged over the defect's own symmetry. Charged formation energies have Kumagai and Oba's correction, with r²SCAN's static permittivity and its slope in the strain. Their dipoles take the band edge's own slope, in place of the program's estimated offset.", "known_error": "Against measurements, and as a share of their mean size, HSE06 missed the volumes of 12 dopants in Si, Ge, GaAs and diamond by 20% on average, the pressure shifts of 16 levels in Si, Ge, GaAs and InP by 19%, and the traceless dipoles of 6 defects in Si and diamond by 26%, with every clear sign right. Most of those levels' shifts are largely the band's own. No other host was checked, and so no oxide or nitride.", "definitions": "Strain and stress are positive in tension. The conventional cell's a lies along x and its b in the plane of x and y, and tensors are listed as xx, yy, zz, yz, xz and xy. The elastic dipole is minus the formation energy's slope in the strain, with the atoms' chemical potentials fixed. The relaxation volume is that energy's slope in the pressure, where 1 Å³ is 6.24 meV/GPa. It's the crystal's change of volume at a fixed number of sites. An atom's listed neighbours are only its nearest, and may leave out bonds that are over about a tenth longer. A charged defect's values depend on where its electrons go, and have the Fermi level tied to the valence band's top unless they name the conduction band. Where a strain splits either edge, dipoles and slopes take its mean, while the series takes the highest valence state and the lowest conduction one. Under biaxial strain the crystal is a film on the named plane with a free face, and under uniaxial stress a bar along the named direction with free sides, both by linear elasticity. Slopes are for the printed orientation under each equivalent plane or direction. The series takes at each sign the one that lowers the energy most, as if the defect could turn. Each charge is oriented and turned by itself, so the difference of two charges' printed slopes needn't be a level's. The values hold only for the printed form and its copies under the host's symmetry. Any form on an unlike site or along an unlike bond wasn't strained, though it can lie close in energy and have slopes of the other sign.", "notes": ["All the methods share a supercell and k-point that needn't have the host's symmetry. Where an unpaired electron has nearly equal orbitals to choose from, that can pick one or turn the dipole.", "DD-r²SCAN has no value for the charge +1, since an atom moved 0.72 Å from HSE06's structure.", "r²SCAN has no value for the charge +1, since its spin was shared out differently."], "host_crystal": {"space_group": "P3_121", "a_b_c_Å": {"HSE06": [5.066, 5.066, 5.698], "DD-r²SCAN": [4.996, 4.996, 5.633], "r²SCAN": [4.987, 4.987, 5.675], "HSEsol": [4.993, 4.993, 5.645]}, "volume_per_atom_Å3": {"HSE06": 14.07, "DD-r²SCAN": 13.53, "r²SCAN": 13.58, "HSEsol": 13.54}, "bulk_modulus_GPa": {"HSE06": 37, "DD-r²SCAN": 39, "r²SCAN": 40, "HSEsol": 36}, "elastic_constants_in_HSE06_GPa": {"C11": 62, "C12": 19, "C13": 22, "C14": -3, "C24": 3, "C33": 99, "C44": 37, "C56": -3, "C66": 22}, "band_gap_eV": {"HSE06": 5.51, "DD-r²SCAN": 7.84, "r²SCAN": 4.22, "HSEsol": 5.58}, "gap_under_pressure_meV_per_GPa": {"HSE06": 56.0, "DD-r²SCAN": 51.3, "r²SCAN": 41.7, "HSEsol": 44.3}, "dipole_to_add_per_unit_charge_for_the_conduction_band_in_HSE06_eV": [2.2, 2.2, 1.5, 0.0, 0.0, 0.0]}, "states": [{"charge": 1, "net_spin_μB": 1, "structure_in_HSE06": {"point_group_within_0.04_Å": "1", "in_words": "One Hf has 3 O at 1.90 to 1.91 Å and 1 O at 2.11 Å, and lies 0.24 Å from a site of Ge, which in the perfect crystal has 4 neighbours at a mean 1.74 Å. The host's other largest moves are O by 0.33 Å and O by 0.32 Å. The largest moments, in μB, are 0.81 on O.", "nearest_atoms_Å": ["Hf 0.00 0.00 0.00", "O 1.70 0.18 -0.83", "O -0.15 -1.38 1.31", "O -0.74 1.62 0.67", "O -1.20 -0.83 -1.53"]}, "Bader_charges_and_volumes_in_HSE06": "Hf +2.71 e and 12.5 Å³; the perfect host's Ge +2.60 e and 7.5 Å³; the perfect host's O -1.30 e and 17.3 Å³", "elastic_dipole_eV": {"HSE06": [4.3, 2.1, 4.7, 1.6, -1.8, -2.3], "HSEsol": [3.6, 1.7, 4.0, 1.7, -2.1, -2.3]}, "relaxation_volume_Å3": {"HSE06": 15.1, "HSEsol": 12.7}, "relaxation_volume_with_the_Fermi_level_at_the_conduction_band_Å3": {"HSE06": 24.1, "HSEsol": 19.8}, "slopes_of_the_formation_energy": {"meV_per_%_of_biaxial_strain": {"(0 0 1)": {"HSE06": -43, "HSEsol": -36}}, "meV_per_%_of_strain_under_uniaxial_stress": {"[1 0 0]": {"HSE06": -31, "HSEsol": -26}, "[1 1 0]": {"HSE06": 18, "HSEsol": 22}, "[0 1 0]": {"HSE06": -36, "HSEsol": -33}}}}, {"charge": 0, "net_spin_μB": 0, "structure_in_HSE06": {"point_group_within_0.1_Å": "2", "in_words": "One Hf has 4 O at 1.93 Å, and lies on a site of Ge, which in the perfect crystal has 4 neighbours at a mean 1.74 Å.", "nearest_atoms_Å": ["Hf 0.00 0.00 0.00", "O -1.07 -0.71 -1.45", "O 1.80 0.21 -0.69", "O -0.71 1.67 0.68", "O -0.09 -1.27 1.46"]}, "Bader_charges_and_volumes_in_HSE06": "Hf +2.72 e and 12.3 Å³", "elastic_dipole_eV": {"HSE06": [5.9, 3.3, 4.9, 0.5, -0.8, -2.2], "DD-r²SCAN": [5.7, 3.1, 4.9, 0.5, -0.9, -2.3], "r²SCAN": [5.3, 3.0, 4.6, 0.5, -0.9, -2.0], "HSEsol": [5.4, 2.9, 4.5, 0.5, -0.9, -2.1]}, "relaxation_volume_Å3": {"HSE06": 20.1, "DD-r²SCAN": 18.6, "r²SCAN": 16.8, "HSEsol": 18.6}, "slopes_of_the_formation_energy": {"meV_per_%_of_biaxial_strain": {"(0 0 1)": {"HSE06": -70, "DD-r²SCAN": -67, "r²SCAN": -61, "HSEsol": -64}}, "meV_per_%_of_strain_under_uniaxial_stress": {"[1 0 0], [0 1 0]": {"HSE06": -43, "DD-r²SCAN": -42, "r²SCAN": -36, "HSEsol": -39}, "[1 1 0]": {"HSE06": 7, "DD-r²SCAN": 10, "r²SCAN": 9, "HSEsol": 10}}}}], "levels": [{"transition": "(+1/0)", "above_the_valence_band_eV": {"HSE06": 0.17, "HSEsol": 0.15}, "growth_of_its_distance_from_the_valence_band_meV_per_GPa": {"HSE06": 31, "HSEsol": 37}, "growth_of_its_distance_from_the_conduction_band_meV_per_GPa": {"HSE06": 25, "HSEsol": 8}}], "agreement_of_the_methods": "Each of the defect's volumes and slopes has 2 to 4 methods. Of the 12 that aren't close to zero, they agree on every sign, and their range is a median 16% of the largest size. They agree on the order of the charges' volumes.", "series_in_HSE06": {"hydrostatic_pressure": {"volume_change_%": [-1.5, 0.0, 1.5], "pressure_GPa": [0.57, 0.0, -0.55], "band_gap_eV": [5.543, 5.513, 5.48], "charge_+1": {"change_in_formation_energy_meV": [53, 0, -54], "the_same_at_the_conduction_band_meV": [83, 0, -88], "mean_distance_from_Hf_to_its_4_nearest_O_Å": [1.955, 1.955, 1.956]}, "charge_0": {"change_in_formation_energy_meV": [70, 0, -72], "mean_distance_from_Hf_to_its_4_nearest_O_Å": [1.933, 1.933, 1.934]}, "(+1/0)_above_the_valence_band_eV": [0.192, 0.174, 0.157]}, "biaxial_strain_on_(0 0 1)": {"strain_%": [-2.0, -1.0, 0.0, 1.0, 2.0], "stress_GPa": [-1.51, -0.73, 0.0, 0.7, 1.36], "volume_change_per_unit_strain": 1.55, "band_gap_eV": [5.557, 5.546, 5.513, 5.474, 5.432], "rise_of_the_valence_top_beyond_its_mean_slope_meV": [26, 3, 0, 0, 0], "charge_+1": {"change_in_formation_energy_meV": [103, 44, 0, -46, -97], "the_same_at_the_conduction_band_meV": [147, 77, 0, -85, -178], "mean_distance_from_Hf_to_its_4_nearest_O_Å": [1.955, 1.955, 1.955, 1.955, 1.956]}, "charge_0": {"change_in_formation_energy_meV": [135, 69, 0, -72, -146], "mean_distance_from_Hf_to_its_4_nearest_O_Å": [1.933, 1.933, 1.933, 1.933, 1.934]}, "(+1/0)_above_the_valence_band_eV": [0.207, 0.199, 0.174, 0.149, 0.125]}, "uniaxial_stress_along_[1 0 0]_unless_another_is_named": {"strain_%": [-1.0, 0.0, 1.0], "stress_GPa": [-0.52, 0.0, 0.54], "volume_change_per_unit_strain": 0.58, "band_gap_eV": [5.525, 5.513, 5.498], "charge_+1": {"direction": ["[1 1 0]", null, "[0 1 0]"], "change_in_formation_energy_meV": [-18, 0, -37], "the_same_at_the_conduction_band_meV": [-6, 0, -52], "mean_distance_from_Hf_to_its_4_nearest_O_Å": [1.956, 1.955, 1.956]}, "charge_0": {"direction": ["[1 1 0]", null, "[1 0 0]"], "change_in_formation_energy_meV": [-7, 0, -45], "mean_distance_from_Hf_to_its_4_nearest_O_Å": [1.934, 1.933, 1.934]}, "(+1/0)_above_the_valence_band_eV": [0.185, 0.174, 0.167]}}, "run_times": ["HSE06 relaxation and search for lower states of the perfect supercell, in the DFT code (126 atoms): 28 s on one H200.", "HSE06 relaxation and search for lower states, in the DFT code, 2 runs (126 atoms): 35 to 36 s each on one H100.", "HSE06 relaxations and searches for lower states under strain of the perfect supercell, in the DFT code, 5 runs (126 atoms): 38 to 70 s each on one H200.", "HSE06 relaxations and searches for lower states under strain, in the DFT code, 2 runs (126 atoms): 159 to 218 s each on one H100.", "DD-r²SCAN relaxation and search for lower states of the perfect supercell, in the DFT code (126 atoms): 34 s on one H200.", "DD-r²SCAN relaxation and search for lower states, in the DFT code, 2 runs (126 atoms): 65 to 91 s each on one H100.", "r²SCAN relaxation and search for lower states of the perfect supercell, in the DFT code (126 atoms): 163 s on 8 vCPUs (AMD EPYC).", "r²SCAN relaxation and search for lower states, in the DFT code, 2 runs (126 atoms): 167 to 620 s each on 8 vCPUs (AMD EPYC, AMD EPYC 9755).", "HSEsol relaxation and search for lower states of the perfect supercell, in the DFT code (126 atoms): 31 s on one H200.", "HSEsol relaxation and search for lower states, in the DFT code, 2 runs (126 atoms): 50 to 51 s each on one H100."]}